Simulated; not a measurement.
{"material": "Pnma LaYO₃(110) on P6₃cm YInO₃(11-20)", "family": "junctions of semiconductors and insulators", "design": {"substrate": "YInO3", "film": "LaYO3", "fit": 1}, "method": "One abrupt interface between two stoichiometric slabs in vacuum, at 0 K, with the film strained to the substrate. Indices are on the axes of each space group's standard setting. Each crystal was relaxed beforehand in r²SCAN+rVV10 in VASP. The learned potential PET-MAD ranked its faces and endings, and with D3 chose the arrangement, and but for magnetic metals and some other magnets set the film's thinning and inner displacements and each slab's far face, which DFT holds as they are. r²SCAN+rVV10 in our DFT code (PAW, 480 eV, dipole correction) relaxed up to 6 Å on each side of the interface, and the same atoms of each slab alone, for up to three pairs of endings. The values are those of the pair with the highest work of separation less the cost of its two cuts, which is the potential's less what the bare slabs gain in DFT. Band edges are those of the unstrained bulk crystals in HSE06, plus any spin–orbit shift from r²SCAN in VASP, lined up by the atoms' potentials in each slab's middle, and followed to the interface along any field there.", "check_against_measurements": {"summary": "The valence offsets were compared with published measurements on 103 pairs, whatever face was measured, and the conduction offsets on 40, many of them derived from measured gaps. They were 0.91 and 0.93 eV off (root mean square). Half of the valence offsets were within 0.38 eV, but 19 missed by over 1 eV, and the worst by 3.9 eV. Sorted afterwards, those with a face that is said to be made neutral by a partly filled plane, or with a warning of a field, did no better than predicting no change, and those with a gap of over 6 eV were about 1.2 eV off. The work and the dipole are unchecked. About a fifth of the library was added after this comparison: most of its magnets, ordered alloys and semimetals, every crystal of over 24 atoms, and those with Pr, Nd or a noble gas.", "properties": {"valence offset": {"bar": "missed, with a mean error in a change of 0.92 eV, against a bar of 0.35 and 1.76 for predicting no change", "least_change_taken_as_resolved": "0.95 eV"}, "conduction offset": {"bar": "missed, with a mean error in a change of 0.70 eV, against a bar of 0.35 and 1.42 for predicting no change", "least_change_taken_as_resolved": "0.95 eV"}}}, "warnings": ["Only those faces of YInO₃ that have small cells were tried, so it may have one of lower energy.", "Nothing tests how far the two crystals would react in time, or whether this interface could be grown. Other faces, endings or oxygen contents can give very different values."], "caution": "Some of these results are doubtful; see the notes after them.", "substrate": {"formula": "YInO3", "space_group": "P6_3cm", "lattice_lengths_A": [6.275, 6.275, 12.263], "face": "(11-20)", "cells_in_the_ending": 1, "outer_planes_before_relaxing": "In₃O₅, O at 0.4 Å, Y₆O₆ at 1.2 Å, In₃O₅ at 2.2 Å", "on_the_relaxed_bare_face": "each element's outermost atom lies at a depth of 0.0 Å for O, 0.2 Å for In and 1.2 Å for Y", "hse06_gap_eV": 3.57, "r2scan_rvv10_gap_without_spin_orbit_coupling_eV": 2.59, "spin_orbit_coupling_included": true, "bare_ionisation_energy_eV": 6.85, "bare_electron_affinity_eV": 3.27}, "film": {"formula": "LaYO3", "space_group": "Pnma", "lattice_lengths_A": [6.075, 8.487, 5.868], "face": "(110)", "cells_in_the_ending": 1, "outer_planes_before_relaxing": "La, O₂ at 0.4 Å, O at 0.9 Å, Y₂ at 1.5 Å (the cut goes through a plane of LaO₃, and leaves it partly filled, with O₂)", "on_the_relaxed_bare_face": "each element's outermost atom lies at a depth of 0.0 Å for La, 0.2 Å for O and 1.2 Å for Y", "note": "The lattice lengths are the unstrained crystal's, and the bare levels the strained film's.", "hse06_gap_eV": 6.36, "r2scan_rvv10_gap_without_spin_orbit_coupling_eV": 4.99, "spin_orbit_coupling_included": true, "bare_ionisation_energy_eV": 5.52, "bare_electron_affinity_eV": -0.83}, "fit": "2 cells of LaYO₃(110) on 1 of YInO₃(11-20), with [1-10] along [1-100], in 133.3 Å² and 340 atoms; the film is strained by +4.5% and +4.1% in the plane and −2.9% along its normal", "values": {"valence_offset_eV": 0.04, "conduction_offset_eV": 2.83, "work_of_separation_J_per_m2": 1.09, "shortest_distance_across_A": 2.05, "interface_dipole_eV": -1.28, "alignment": "between types I and II, as the two valence edges are nearly level"}, "standard_errors": {}, "definitions": {"valence_offset_eV": "The film's valence edge less the substrate's.", "conduction_offset_eV": "The film's conduction edge less the substrate's.", "work_of_separation_J_per_m2": "The energy to part the interface into two relaxed slabs, with the film still strained.", "shortest_distance_across_A": "The shortest distance between an atom of the substrate and one of the film.", "interface_dipole_eV": "How far joining raises the film's levels against the substrate's, from where a common vacuum level puts them."}, "search": ["the learned potential PET-MAD, with D3's dispersion, relaxed 32 placings, and has a work of separation of 1.12 J/m² for this one", "YInO₃ ends, before relaxing and in one cell of its face, in In₃O₅, O at 0.4 Å, Y₆O₆ at 1.2 Å, In₃O₅ at 2.2 Å", "LaYO₃ ends, before relaxing and in one cell of its face, in La, O₂ at 0.4 Å, O at 0.9 Å, Y₂ at 1.5 Å (the cut goes through a plane of LaO₃, and leaves it partly filled, with O₂)"], "other_endings": [], "bonding": "shortest distance across 2.05 Å (O–In, the film's atom first); contacts within 1.17 times their covalent radii and 0.7 Å of both atoms' shortest: O–In 2.3 per nm² at 2.05–2.26 Å, Y–O 3.0 per nm² at 2.20–2.64 Å, O–Y 3.0 per nm² at 2.24–2.38 Å, La–O 3.8 per nm² at 2.40–2.98 Å", "structure": {"cell_A": [[10.869, 0.0, 0.0], [0.0, 12.263, 0.0], [0.0, 0.0, 51.2]], "symbols": "O O O In In In O O O Y Y Y Y Y Y O O O O O O O O O In In In O O O O O O In In In O O O Y Y Y Y Y Y O O O O O O O O O In In In O O O O O O In In In O O O Y Y Y Y Y Y O O O O O O O O O In In In O O O O O O In In In O O O Y Y Y Y Y Y O O O O O O O O O In In In O O O O O O In In In O O O Y Y Y Y Y Y O O O O O O O O O In In In O O O O O O In In In O O O Y Y Y Y Y Y O O O O O O O O O In In In O O O La O O O Y Y O O La O O La O O Y Y O O La O O La O O Y Y O O La O O La O O Y Y O O La O O La O O Y Y O O La O O La O O Y Y O O La O O La O O Y Y O O La O O La O O Y Y O O O La La O O O Y Y O O La O O La O O Y Y O O La O O La O O Y Y O O La O O La O O Y Y O O La O O La O O Y Y O O La O O La O O Y Y O O La O O La O O Y Y O O La O O La O O Y Y O O O La", "substrate_atoms": 180, "positions_from_the_learned_potential_A": [[0.0, 7.45, 6.72], [7.38, 11.36, 6.86], [3.5, 11.36, 6.86], [0.0, 9.47, 6.97], [7.25, 9.35, 6.98], [3.63, 9.35, 6.98], [7.14, 7.33, 6.9], [3.74, 7.34, 6.9], [0.0, 11.48, 7.01], [5.44, 12.05, 8.03], [5.44, 6.12, 7.94], [1.85, 0.36, 7.98], [9.1, 6.65, 7.98], [9.02, 0.36, 7.98], [1.78, 6.65, 7.98], [5.44, 3.82, 7.93], [5.44, 9.69, 8.03], [1.82, 2.72, 7.89], [9.07, 9.06, 8.02], [9.05, 2.72, 7.9], [1.81, 9.06, 8.02], [0.0, 5.35, 8.69], [3.85, 1.12, 8.84], [7.02, 1.12, 8.84], [3.62, 3.26, 8.8], [7.25, 3.26, 8.8], [0.0, 3.21, 8.79], [3.39, 5.39, 8.98], [7.48, 5.39, 8.98], [0.0, 1.06, 9.11], [5.44, 7.25, 9.83], [2.0, 11.48, 9.92], [8.87, 11.48, 9.92], [5.44, 9.35, 10.08], [1.82, 9.41, 10.07], [9.05, 9.41, 10.07], [1.63, 7.3, 10.1], [9.24, 7.3, 10.1], [5.44, 11.43, 10.21], [0.0, 12.23, 11.04], [0.0, 6.01, 11.03], [7.24, 0.44, 11.04], [3.61, 6.46, 11.03], [3.63, 0.44, 11.04], [7.26, 6.46, 11.03], [0.0, 3.62, 10.98], [0.0, 9.81, 11.05], [7.25, 2.94, 10.99], [3.62, 9.0, 11.05], [3.62, 2.94, 10.99], [7.25, 9.0, 11.05], [5.43, 5.33, 11.89], [9.21, 1.15, 11.99], [1.66, 1.15, 11.99], [9.06, 3.25, 12.07], [1.81, 3.25, 12.07], [5.43, 3.25, 12.07], [8.9, 5.33, 12.17], [1.97, 5.33, 12.17], [5.43, 1.15, 12.25], [0.0, 7.28, 12.95], [7.4, 11.46, 13.03], [3.46, 11.46, 13.03], [0.0, 9.38, 13.12], [7.25, 9.38, 13.12], [3.62, 9.38, 13.12], [7.1, 7.28, 13.21], [3.77, 7.28, 13.21], [0.0, 11.46, 13.3], [5.43, 12.2, 14.17], [5.43, 6.07, 14.17], [1.81, 0.37, 14.17], [9.06, 6.51, 14.17], [9.06, 0.37, 14.17], [1.81, 6.51, 14.17], [5.43, 3.65, 14.17], [5.43, 9.78, 14.17], [1.81, 2.91, 14.17], [9.06, 9.04, 14.17], [9.06, 2.91, 14.17], [1.81, 9.04, 14.17], [0.0, 5.33, 15.03], [3.77, 1.15, 15.12], [7.1, 1.15, 15.12], [3.62, 3.25, 15.21], [7.25, 3.25, 15.21], [0.0, 3.25, 15.21], [3.46, 5.33, 15.3], [7.4, 5.33, 15.3], [0.0, 1.15, 15.39], [5.43, 7.28, 16.08], [1.97, 11.46, 16.17], [8.9, 11.46, 16.17], [5.43, 9.38, 16.26], [1.81, 9.38, 16.26], [9.06, 9.38, 16.26], [1.66, 7.28, 16.34], [9.21, 7.28, 16.34], [5.43, 11.46, 16.44], [0.0, 12.2, 17.3], [0.0, 6.07, 17.3], [7.25, 0.37, 17.3], [3.62, 6.51, 17.3], [3.62, 0.37, 17.3], [7.25, 6.51, 17.3], [0.0, 3.65, 17.3], [0.0, 9.78, 17.3], [7.25, 2.91, 17.3], [3.62, 9.04, 17.3], [3.62, 2.91, 17.3], [7.25, 9.04, 17.3], [5.43, 5.33, 18.17], [9.21, 1.15, 18.26], [1.66, 1.15, 18.26], [9.06, 3.25, 18.35], [1.81, 3.25, 18.35], [5.43, 3.25, 18.35], [8.9, 5.33, 18.44], [1.97, 5.33, 18.44], [5.43, 1.15, 18.52], [0.0, 7.28, 19.22], [7.4, 11.46, 19.3], [3.46, 11.46, 19.3], [0.0, 9.38, 19.4], [7.25, 9.38, 19.4], [3.62, 9.38, 19.4], [7.1, 7.29, 19.47], [3.76, 7.3, 19.47], [10.86, 11.45, 19.58], [5.44, 12.19, 20.42], [5.45, 6.1, 20.4], [1.83, 0.32, 20.39], [9.04, 6.48, 20.44], [9.05, 0.4, 20.41], [1.78, 6.56, 20.4], [5.43, 3.64, 20.41], [5.43, 9.82, 20.57], [1.81, 2.89, 20.42], [9.05, 8.98, 20.38], [9.0, 2.9, 20.47], [1.83, 9.06, 20.52], [10.84, 5.28, 21.26], [3.78, 1.16, 21.39], [7.07, 1.16, 21.39], [3.63, 3.27, 21.38], [7.17, 3.27, 21.53], [10.86, 3.19, 21.4], [3.45, 5.35, 21.47], [7.36, 5.35, 21.56], [0.08, 1.08, 21.59], [5.42, 7.37, 22.28], [2.14, 11.4, 22.54], [8.85, 11.46, 22.35], [5.37, 9.43, 22.77], [1.92, 9.29, 22.73], [8.92, 9.39, 22.41], [1.59, 7.2, 22.64], [9.26, 7.3, 22.76], [5.37, 11.55, 22.98], [0.05, 11.93, 23.38], [10.85, 5.88, 23.52], [7.32, 0.35, 23.53], [3.62, 6.41, 23.38], [3.63, 0.59, 23.51], [7.16, 6.71, 23.61], [0.02, 3.61, 23.47], [10.81, 9.69, 23.27], [6.87, 2.72, 23.61], [3.66, 8.75, 23.96], [3.63, 3.02, 23.44], [7.27, 9.15, 23.66], [5.38, 5.53, 24.37], [9.41, 1.24, 24.0], [1.75, 1.02, 24.73], [8.85, 3.16, 24.28], [1.84, 3.36, 24.41], [5.37, 3.6, 24.92], [8.6, 5.13, 24.24], [2.16, 5.42, 24.81], [4.68, 1.72, 25.46], [8.84, 10.95, 44.48], [6.79, 11.98, 44.24], [8.54, 2.64, 44.1], [0.21, 4.04, 43.84], [10.51, 2.01, 43.19], [5.17, 11.04, 43.17], [9.25, 0.04, 42.7], [1.47, 1.03, 42.34], [7.15, 1.53, 42.48], [3.46, 3.88, 42.12], [4.89, 0.51, 42.0], [1.24, 4.91, 41.96], [6.61, 3.99, 41.88], [9.81, 2.95, 41.42], [8.62, 10.98, 40.84], [3.21, 1.85, 41.09], [7.44, 0.55, 40.36], [10.64, 11.74, 40.01], [5.01, 11.05, 39.91], [1.62, 2.95, 39.79], [2.95, 12.23, 39.67], [10.38, 1.83, 39.49], [4.75, 2.57, 39.44], [8.04, 3.61, 39.13], [6.8, 1.77, 38.55], [1.37, 10.97, 38.55], [5.57, 12.19, 37.97], [8.82, 0.97, 37.65], [3.3, 1.69, 37.56], [10.62, 3.66, 37.41], [1.14, 0.58, 37.27], [8.48, 4.75, 37.13], [2.94, 4.05, 37.05], [6.18, 2.98, 36.73], [4.96, 10.97, 36.15], [10.4, 1.77, 36.15], [3.74, 0.57, 35.57], [6.98, 11.76, 35.25], [1.44, 11.06, 35.17], [8.78, 2.96, 35.02], [10.17, 12.15, 34.89], [6.62, 1.86, 34.73], [1.1, 2.57, 34.65], [4.36, 3.61, 34.33], [3.12, 1.77, 33.75], [8.55, 10.97, 33.75], [1.88, 12.19, 33.17], [5.14, 0.97, 32.85], [10.48, 1.69, 32.76], [6.94, 3.66, 32.61], [8.33, 0.58, 32.47], [4.8, 4.75, 32.33], [10.12, 4.05, 32.25], [2.5, 2.98, 31.93], [1.28, 10.97, 31.35], [6.71, 1.77, 31.35], [0.03, 0.6, 30.82], [3.3, 11.71, 30.51], [8.5, 10.97, 30.36], [5.15, 3.13, 30.34], [6.42, 12.0, 30.35], [3.25, 1.82, 30.04], [8.25, 2.6, 29.77], [0.27, 3.87, 29.44], [10.28, 1.84, 29.23], [4.88, 11.0, 28.91], [9.09, 0.15, 28.21], [1.24, 0.81, 27.98], [6.75, 1.82, 27.49], [3.2, 3.55, 28.09], [4.54, 0.84, 28.18], [1.19, 5.07, 27.47], [6.22, 4.05, 26.98], [8.9, 3.05, 26.45], [8.31, 11.0, 26.75], [2.96, 1.75, 26.84], [7.35, 0.4, 25.78], [10.25, 11.31, 25.58], [1.13, 3.08, 26.32], [10.44, 1.29, 26.15], [8.84, 4.81, 44.48], [6.79, 5.85, 44.24], [8.54, 8.77, 44.1], [0.21, 10.17, 43.84], [10.51, 8.15, 43.19], [5.17, 4.9, 43.17], [9.25, 6.17, 42.7], [1.47, 7.17, 42.34], [7.15, 7.66, 42.48], [3.46, 10.01, 42.12], [4.89, 6.64, 42.0], [1.24, 11.04, 41.96], [6.61, 10.12, 41.88], [9.81, 9.08, 41.42], [8.62, 4.84, 40.84], [3.21, 7.98, 41.09], [7.44, 6.68, 40.36], [10.64, 5.61, 40.01], [5.01, 4.92, 39.91], [1.62, 9.08, 39.79], [2.95, 6.1, 39.67], [10.38, 7.96, 39.49], [4.75, 8.7, 39.44], [8.04, 9.75, 39.13], [6.8, 7.9, 38.55], [1.37, 4.84, 38.55], [5.57, 6.06, 37.97], [8.82, 7.1, 37.65], [3.3, 7.82, 37.56], [10.62, 9.79, 37.41], [1.14, 6.71, 37.27], [8.48, 10.88, 37.13], [2.94, 10.18, 37.05], [6.18, 9.11, 36.73], [4.96, 4.84, 36.15], [10.4, 7.9, 36.15], [3.74, 6.7, 35.57], [6.98, 5.63, 35.25], [1.44, 4.93, 35.17], [8.78, 9.09, 35.02], [10.17, 6.02, 34.89], [6.62, 7.99, 34.73], [1.1, 8.7, 34.65], [4.36, 9.75, 34.33], [3.12, 7.9, 33.75], [8.55, 4.84, 33.75], [1.88, 6.06, 33.17], [5.14, 7.1, 32.85], [10.48, 7.82, 32.76], [6.94, 9.79, 32.61], [8.33, 6.71, 32.47], [4.8, 10.88, 32.33], [10.12, 10.18, 32.25], [2.5, 9.11, 31.93], [1.28, 4.84, 31.35], [6.71, 7.9, 31.35], [0.03, 6.67, 30.81], [3.28, 5.61, 30.4], [8.68, 4.94, 30.36], [5.13, 9.13, 30.26], [6.49, 6.06, 29.97], [3.05, 7.99, 29.89], [8.33, 8.68, 29.98], [0.65, 9.74, 29.61], [10.32, 7.92, 29.05], [4.84, 4.91, 28.77], [9.05, 6.14, 28.42], [1.56, 7.34, 28.04], [6.79, 7.87, 28.02], [3.29, 9.78, 27.82], [4.52, 6.97, 27.81], [1.03, 10.65, 27.55], [6.64, 10.17, 27.83], [9.65, 9.29, 27.4], [8.48, 5.32, 26.47], [3.1, 8.16, 26.44], [7.62, 7.26, 25.93], [10.5, 6.19, 25.84], [1.33, 9.15, 25.79], [10.11, 8.47, 25.34]], "relaxed_positions_A": [[0.0, 7.45, 6.72], [7.38, 11.36, 6.86], [3.5, 11.36, 6.86], [0.0, 9.47, 6.97], [7.25, 9.35, 6.98], [3.63, 9.35, 6.98], [7.14, 7.33, 6.9], [3.74, 7.34, 6.9], [0.0, 11.48, 7.01], [5.44, 12.05, 8.03], [5.44, 6.12, 7.94], [1.85, 0.36, 7.98], [9.1, 6.65, 7.98], [9.02, 0.36, 7.98], [1.78, 6.65, 7.98], [5.44, 3.82, 7.93], [5.44, 9.69, 8.03], [1.82, 2.72, 7.89], [9.07, 9.06, 8.02], [9.05, 2.72, 7.9], [1.81, 9.06, 8.02], [0.0, 5.35, 8.69], [3.85, 1.12, 8.84], [7.02, 1.12, 8.84], [3.62, 3.26, 8.8], [7.25, 3.26, 8.8], [0.0, 3.21, 8.79], [3.39, 5.39, 8.98], [7.48, 5.39, 8.98], [0.0, 1.06, 9.11], [5.44, 7.25, 9.83], [2.0, 11.48, 9.92], [8.87, 11.48, 9.92], [5.44, 9.35, 10.08], [1.82, 9.41, 10.07], [9.05, 9.41, 10.07], [1.63, 7.3, 10.1], [9.24, 7.3, 10.1], [5.44, 11.43, 10.21], [0.0, 12.23, 11.04], [0.0, 6.01, 11.03], [7.24, 0.44, 11.04], [3.61, 6.46, 11.03], [3.63, 0.44, 11.04], [7.26, 6.46, 11.03], [0.0, 3.62, 10.98], [0.0, 9.81, 11.05], [7.25, 2.94, 10.99], [3.62, 9.0, 11.05], [3.62, 2.94, 10.99], [7.25, 9.0, 11.05], [5.43, 5.33, 11.89], [9.21, 1.15, 11.99], [1.66, 1.15, 11.99], [9.06, 3.25, 12.07], [1.81, 3.25, 12.07], [5.43, 3.25, 12.07], [8.9, 5.33, 12.17], [1.97, 5.33, 12.17], [5.43, 1.15, 12.25], [0.0, 7.28, 12.95], [7.4, 11.46, 13.03], [3.46, 11.46, 13.03], [0.0, 9.38, 13.12], [7.25, 9.38, 13.12], [3.62, 9.38, 13.12], [7.1, 7.28, 13.21], [3.77, 7.28, 13.21], [0.0, 11.46, 13.3], [5.43, 12.2, 14.17], [5.43, 6.07, 14.17], [1.81, 0.37, 14.17], [9.06, 6.51, 14.17], [9.06, 0.37, 14.17], [1.81, 6.51, 14.17], [5.43, 3.65, 14.17], [5.43, 9.78, 14.17], [1.81, 2.91, 14.17], [9.06, 9.04, 14.17], [9.06, 2.91, 14.17], [1.81, 9.04, 14.17], [0.0, 5.33, 15.03], [3.77, 1.15, 15.12], [7.1, 1.15, 15.12], [3.62, 3.25, 15.21], [7.25, 3.25, 15.21], [0.0, 3.25, 15.21], [3.46, 5.33, 15.3], [7.4, 5.33, 15.3], [0.0, 1.15, 15.39], [5.43, 7.28, 16.08], [1.97, 11.46, 16.17], [8.9, 11.46, 16.17], [5.43, 9.38, 16.26], [1.81, 9.38, 16.26], [9.06, 9.38, 16.26], [1.66, 7.28, 16.34], [9.21, 7.28, 16.34], [5.43, 11.46, 16.44], [0.0, 12.2, 17.3], [0.0, 6.07, 17.3], [7.25, 0.37, 17.3], [3.62, 6.51, 17.3], [3.62, 0.37, 17.3], [7.25, 6.51, 17.3], [0.0, 3.65, 17.3], [0.0, 9.78, 17.3], [7.25, 2.91, 17.3], [3.62, 9.04, 17.3], [3.62, 2.91, 17.3], [7.25, 9.04, 17.3], [5.43, 5.33, 18.17], [9.21, 1.15, 18.26], [1.66, 1.15, 18.26], [9.06, 3.25, 18.35], [1.81, 3.25, 18.35], [5.43, 3.25, 18.35], [8.9, 5.33, 18.44], [1.97, 5.33, 18.44], [5.43, 1.15, 18.52], [0.0, 7.28, 19.22], [7.4, 11.46, 19.3], [3.46, 11.46, 19.3], [0.0, 9.38, 19.4], [7.25, 9.38, 19.4], [3.62, 9.38, 19.4], [7.1, 7.29, 19.46], [3.77, 7.3, 19.45], [10.86, 11.45, 19.56], [5.44, 12.19, 20.44], [5.45, 6.11, 20.41], [1.83, 0.32, 20.4], [9.04, 6.48, 20.46], [9.05, 0.41, 20.42], [1.78, 6.56, 20.41], [5.43, 3.66, 20.41], [5.43, 9.83, 20.56], [1.81, 2.88, 20.41], [9.05, 8.97, 20.37], [9.0, 2.89, 20.46], [1.83, 9.06, 20.52], [10.85, 5.28, 21.25], [3.78, 1.16, 21.37], [7.07, 1.16, 21.39], [3.62, 3.28, 21.38], [7.16, 3.27, 21.54], [10.86, 3.19, 21.41], [3.45, 5.36, 21.46], [7.37, 5.35, 21.55], [0.08, 1.08, 21.58], [5.43, 7.37, 22.27], [2.13, 11.4, 22.52], [8.84, 11.46, 22.35], [5.38, 9.44, 22.77], [1.92, 9.28, 22.74], [8.93, 9.39, 22.4], [1.59, 7.2, 22.62], [9.26, 7.3, 22.75], [5.37, 11.56, 22.94], [0.06, 11.94, 23.39], [10.86, 5.88, 23.54], [7.32, 0.35, 23.55], [3.62, 6.41, 23.38], [3.62, 0.6, 23.52], [7.16, 6.71, 23.64], [0.01, 3.62, 23.47], [10.81, 9.7, 23.26], [6.87, 2.71, 23.62], [3.67, 8.73, 23.96], [3.61, 3.02, 23.43], [7.27, 9.16, 23.66], [5.39, 5.49, 24.33], [9.41, 1.25, 23.98], [1.73, 1.01, 24.72], [8.84, 3.16, 24.3], [1.84, 3.35, 24.42], [5.37, 3.57, 24.93], [8.61, 5.13, 24.22], [2.16, 5.41, 24.77], [4.63, 1.69, 25.42], [8.83, 10.95, 44.49], [6.79, 11.98, 44.25], [8.53, 2.64, 44.11], [0.2, 4.04, 43.84], [10.5, 2.02, 43.19], [5.16, 11.04, 43.18], [9.25, 0.04, 42.71], [1.46, 1.04, 42.35], [7.14, 1.53, 42.48], [3.45, 3.88, 42.12], [4.88, 0.51, 42.01], [1.23, 4.91, 41.97], [6.61, 3.99, 41.88], [9.8, 2.95, 41.42], [8.62, 10.98, 40.85], [3.2, 1.85, 41.09], [7.44, 0.55, 40.36], [10.63, 11.74, 40.02], [5.01, 11.06, 39.92], [1.62, 2.95, 39.79], [2.94, 12.24, 39.67], [10.38, 1.83, 39.49], [4.74, 2.57, 39.45], [8.04, 3.62, 39.13], [6.8, 1.77, 38.55], [1.36, 10.97, 38.55], [5.56, 12.19, 37.97], [8.82, 0.97, 37.65], [3.29, 1.69, 37.57], [10.62, 3.66, 37.42], [1.14, 0.58, 37.28], [8.48, 4.75, 37.13], [2.93, 4.05, 37.05], [6.18, 2.98, 36.73], [4.96, 10.97, 36.15], [10.39, 1.77, 36.15], [3.73, 0.57, 35.57], [6.98, 11.76, 35.25], [1.44, 11.06, 35.17], [8.78, 2.96, 35.02], [10.16, 12.15, 34.89], [6.62, 1.86, 34.74], [1.09, 2.57, 34.65], [4.35, 3.62, 34.33], [3.11, 1.77, 33.75], [8.55, 10.97, 33.75], [1.88, 12.19, 33.17], [5.13, 0.97, 32.85], [10.48, 1.69, 32.77], [6.93, 3.66, 32.62], [8.32, 0.58, 32.48], [4.8, 4.75, 32.33], [10.12, 4.05, 32.25], [2.5, 2.98, 31.93], [1.27, 10.97, 31.35], [6.71, 1.77, 31.35], [0.02, 0.57, 30.8], [3.3, 11.71, 30.49], [8.52, 10.98, 30.39], [5.16, 3.13, 30.31], [6.45, 12.04, 30.29], [3.24, 1.82, 30.05], [8.25, 2.61, 29.77], [0.3, 3.85, 29.45], [10.28, 1.84, 29.23], [4.87, 11.01, 28.9], [9.08, 0.17, 28.2], [1.23, 0.81, 27.97], [6.76, 1.82, 27.58], [3.2, 3.55, 28.07], [4.54, 0.84, 28.17], [1.21, 5.04, 27.54], [6.2, 4.01, 26.98], [8.9, 3.06, 26.47], [8.28, 11.0, 26.75], [2.97, 1.74, 26.84], [7.35, 0.42, 25.79], [10.21, 11.3, 25.56], [1.12, 3.08, 26.32], [10.43, 1.28, 26.15], [8.83, 4.82, 44.49], [6.79, 5.85, 44.25], [8.53, 8.77, 44.11], [0.2, 10.17, 43.84], [10.5, 8.15, 43.19], [5.16, 4.91, 43.18], [9.25, 6.18, 42.71], [1.46, 7.17, 42.35], [7.14, 7.66, 42.48], [3.45, 10.01, 42.12], [4.88, 6.64, 42.01], [1.23, 11.04, 41.97], [6.61, 10.12, 41.88], [9.8, 9.09, 41.42], [8.62, 4.85, 40.85], [3.2, 7.98, 41.09], [7.44, 6.68, 40.36], [10.63, 5.61, 40.02], [5.01, 4.92, 39.92], [1.62, 9.08, 39.79], [2.94, 6.1, 39.67], [10.38, 7.96, 39.49], [4.74, 8.7, 39.45], [8.04, 9.75, 39.13], [6.8, 7.9, 38.55], [1.36, 4.84, 38.55], [5.56, 6.06, 37.97], [8.82, 7.11, 37.65], [3.29, 7.82, 37.57], [10.62, 9.79, 37.42], [1.14, 6.71, 37.28], [8.48, 10.88, 37.13], [2.93, 10.18, 37.05], [6.18, 9.11, 36.73], [4.96, 4.84, 36.15], [10.39, 7.9, 36.15], [3.73, 6.7, 35.57], [6.98, 5.63, 35.25], [1.44, 4.93, 35.17], [8.78, 9.1, 35.02], [10.16, 6.02, 34.89], [6.62, 7.99, 34.74], [1.09, 8.7, 34.65], [4.35, 9.75, 34.33], [3.11, 7.9, 33.75], [8.55, 4.84, 33.75], [1.88, 6.06, 33.17], [5.13, 7.11, 32.85], [10.48, 7.82, 32.77], [6.93, 9.79, 32.62], [8.32, 6.71, 32.48], [4.8, 10.88, 32.33], [10.12, 10.18, 32.25], [2.5, 9.11, 31.93], [1.27, 4.84, 31.35], [6.71, 7.9, 31.35], [0.04, 6.66, 30.79], [3.25, 5.61, 30.36], [8.67, 4.94, 30.38], [5.14, 9.13, 30.24], [6.47, 6.06, 29.98], [3.04, 7.99, 29.9], [8.33, 8.68, 29.98], [0.63, 9.73, 29.62], [10.31, 7.92, 29.06], [4.83, 4.91, 28.77], [9.05, 6.14, 28.42], [1.56, 7.34, 28.02], [6.78, 7.87, 28.03], [3.28, 9.78, 27.83], [4.53, 6.97, 27.81], [1.03, 10.65, 27.57], [6.6, 10.15, 27.79], [9.64, 9.3, 27.42], [8.52, 5.33, 26.47], [3.09, 8.15, 26.47], [7.61, 7.23, 25.91], [10.51, 6.21, 25.82], [1.35, 9.17, 25.77], [10.12, 8.49, 25.34]], "largest_force_eV_per_A": 0.036}, "notes_on_the_results": {"warnings": ["In the slab of LaYO₃, the elements' potentials have shifted from the bulk's by amounts that differ by 0.42 eV, and their mean places its edges.", "LaYO₃'s bare levels, and so the dipole, are those of its partly filled plane, and may be far from a real surface's. So may the line-up, where the crystals hardly bond.", "The joined cell has rearranged, moving an atom of La in LaYO₃ by 1.2 Å, and another search could end elsewhere."]}, "run_times": ["structure search with the learned potential PET-MAD and D3 (340 atoms): 1,103 s on 16 vCPUs (AMD EPYC).", "r²SCAN+rVV10 potentials and edges of a bulk crystal in our DFT code, 2 runs (20 to 30 atoms): 8 to 14 s each on 16 vCPUs (AMD EPYC, Intel Xeon).", "HSE06 band edges of a bulk crystal in our DFT code, 2 runs (20 to 30 atoms): 16 to 29 s each on 60 vCPUs (AMD EPYC).", "r²SCAN+rVV10 relaxation of a slab in our DFT code, 3 runs (160 to 340 atoms): 261 to 2,641 s each on 16 vCPUs (AMD EPYC, Intel Xeon).", "r²SCAN+rVV10 single point of a slab in our DFT code, 3 runs (160 to 340 atoms): 133 to 413 s each on 16 vCPUs (Intel Xeon)."]}